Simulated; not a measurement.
{"series": "Ordered monolayers: R = 11-aminoundecyl; bare Ag(111); 4.63 molecules per nm²", "what_changes": "the head", "about": "These values are gathered from the members' own records, and the series may have further members that aren't given here. A pair of members is compared in the methods that have both. The methods disagree on it if two put it in opposite orders, each by more than any stated margin, and it's otherwise too close to tell if one is within that margin. Signs are counted likewise. A percentage is null where the mean size is within the margin. Agreement between methods doesn't show that they're right.", "quantities": [{"quantity": "the energy of the equation, per molecule, in eV", "methods_and_checks": ["Plane-wave PAW DFT in VASP 6.6.1, at 0 K with no vibrations. rev-vdW-DF2 relaxed the structures, and r²SCAN+rVV10, optB88-vdW and BEEF-vdW are single points on those. These calculations missed our marks against measured monolayers, as their changes of work function are off by 69 to 87%, mostly too negative, and their energies are unchecked. A second, harder search of 55 random layers found a packing over 0.1 eV lower for 3 of them, by up to 0.3 eV (16%). It moved their changes of work function, which depend strongly on the packing, by about 0.14 eV (12%) on average, and by up to 1.6 eV."], "members": [{"member": "R–COOH → RCOO* + ½ H₂", "rev-vdW-DF2": -1.16, "r²SCAN+rVV10": -1.42, "optB88-vdW": -1.69, "BEEF-vdW": -0.75}, {"member": "R–PO(OH)₂ → RPO₃H* + ½ H₂", "rev-vdW-DF2": -1.98, "r²SCAN+rVV10": -2.33, "optB88-vdW": -2.55, "BEEF-vdW": -1.3}, {"member": "R–SH → RS* + ½ H₂", "rev-vdW-DF2": -1.67, "r²SCAN+rVV10": -1.84, "optB88-vdW": -2.09, "BEEF-vdW": -1.09}], "agreement": {"margin": 0.1, "all methods": {"on_each_member's_sign": {"agree": 3, "disagree": 0}, "on_each_pair's_order": {"agree": 3, "disagree": 0}}, "r²SCAN+rVV10 against rev-vdW-DF2": {"on_each_member's_sign": {"agree": 3, "disagree": 0}, "on_each_pair's_order": {"agree": 3, "disagree": 0}, "mean_difference": -0.26, "mean_absolute_difference_as_percent_of_the_mean_size": 16.2, "mean_absolute_difference_in_changes_between_members_as_percent_of_their_mean_size": 22.0}, "optB88-vdW against rev-vdW-DF2": {"on_each_member's_sign": {"agree": 3, "disagree": 0}, "on_each_pair's_order": {"agree": 3, "disagree": 0}, "mean_difference": -0.507, "mean_absolute_difference_as_percent_of_the_mean_size": 31.6, "mean_absolute_difference_in_changes_between_members_as_percent_of_their_mean_size": 18.3}, "BEEF-vdW against rev-vdW-DF2": {"on_each_member's_sign": {"agree": 3, "disagree": 0}, "on_each_pair's_order": {"agree": 3, "disagree": 0}, "mean_difference": 0.557, "mean_absolute_difference_as_percent_of_the_mean_size": 34.7, "mean_absolute_difference_in_changes_between_members_as_percent_of_their_mean_size": 32.9}}}, {"quantity": "the change of work function, in eV", "methods_and_checks": ["Plane-wave PAW DFT in VASP 6.6.1, at 0 K with no vibrations. rev-vdW-DF2 relaxed the structures, and r²SCAN+rVV10, optB88-vdW and BEEF-vdW are single points on those. These calculations missed our marks against measured monolayers, as their changes of work function are off by 69 to 87%, mostly too negative, and their energies are unchecked. A second, harder search of 55 random layers found a packing over 0.1 eV lower for 3 of them, by up to 0.3 eV (16%). It moved their changes of work function, which depend strongly on the packing, by about 0.14 eV (12%) on average, and by up to 1.6 eV."], "members": [{"member": "R–COOH → RCOO* + ½ H₂", "rev-vdW-DF2": -0.47, "r²SCAN+rVV10": -0.39, "optB88-vdW": -0.45, "BEEF-vdW": -0.22}, {"member": "R–PO(OH)₂ → RPO₃H* + ½ H₂", "rev-vdW-DF2": -1.64, "r²SCAN+rVV10": -1.6, "optB88-vdW": -1.64, "BEEF-vdW": -1.4}, {"member": "R–SH → RS* + ½ H₂", "rev-vdW-DF2": -1.07, "r²SCAN+rVV10": -0.98, "optB88-vdW": -1.06, "BEEF-vdW": -0.82}], "agreement": {"margin": 0.3, "all methods": {"on_each_member's_sign": {"agree": 2, "disagree": 0, "too_close_to_tell": 1}, "on_each_pair's_order": {"agree": 3, "disagree": 0}}, "r²SCAN+rVV10 against rev-vdW-DF2": {"on_each_member's_sign": {"agree": 3, "disagree": 0}, "on_each_pair's_order": {"agree": 3, "disagree": 0}, "mean_difference": 0.07, "mean_absolute_difference_as_percent_of_the_mean_size": 6.6, "mean_absolute_difference_in_changes_between_members_as_percent_of_their_mean_size": 4.3}, "optB88-vdW against rev-vdW-DF2": {"on_each_member's_sign": {"agree": 3, "disagree": 0}, "on_each_pair's_order": {"agree": 3, "disagree": 0}, "mean_difference": 0.01, "mean_absolute_difference_as_percent_of_the_mean_size": 0.9, "mean_absolute_difference_in_changes_between_members_as_percent_of_their_mean_size": 1.7}, "BEEF-vdW against rev-vdW-DF2": {"on_each_member's_sign": {"agree": 2, "disagree": 0, "too_close_to_tell": 1}, "on_each_pair's_order": {"agree": 3, "disagree": 0}, "mean_difference": 0.247, "mean_absolute_difference_as_percent_of_the_mean_size": 23.3, "mean_absolute_difference_in_changes_between_members_as_percent_of_their_mean_size": 0.9}}}]}